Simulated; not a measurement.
{"formula": "Li2MgPd3O8", "space_group": "R-3m", "property": "Bader charges", "method": {"name": "r²SCAN, with Bader's analysis of the density", "program": "our DFT code", "known_error": "In our tests on over 100 crystals, our DFT code's and VASP's mean charges of an element differed by 0.01 e in the median, and by about 0.3 e at most, in perchlorates, where our DFT code's match a calculation with all the electrons."}, "notes": ["Sites are numbered by element in the order of the structure's list, and are given only where an element's atoms differ by 0.05 e or more.", "A Bader charge is not an oxidation state: in a salt it's usually smaller, and in an alloy it also counts how the atoms share the space.", "Our own script averages the atoms' charges, and gives any maximum of the density on a bond between two like atoms of a non-metal or metalloid to those atoms.", "The remaining notes are on the crystal's structure and ground state.", "In our tests on compounds of Rh, Ir, Pd, Pt or Au with oxygen or a halogen, the gap in r²SCAN was typically 30 to 50% narrower than HSE06's, which may itself be too wide."], "values": {"mean_charges_e": {"Li": 0.91, "Mg": 1.75, "Pd": 1.48, "O": -1.0}, "charges_of_unlike_sites_e": {"O1": -0.84, "O2": -1.05}, "mean_basin_volumes_Å3": {"Li": 3.3, "Mg": 4.5, "Pd": 11.0, "O": 13.5}}, "structure": {"cell": {"a": 6.006, "c": 14.638}, "sites": [["Li", "6c", 0, 0, 0.3898], ["Mg", "3a", 0, 0, 0], ["Pd", "9d", 0.5, 0, 0.5], ["O", "6c", 0, 0, 0.2369], ["O", "18h", 0.1523, 0.8477, 0.09]], "relaxed_in": "r²SCAN", "starting_structure": "a guess, made by putting other elements into another crystal's structure, and relaxing or resizing it with learned potentials"}, "ground_state": {"method": "r²SCAN", "program": "our DFT code", "energy_above_hull_meV_per_atom": 0, "magnetic_order": "none"}, "run_times": {"this_property": ["Our DFT code, r²SCAN single point with Bader charges (14 atoms, 7×7×7 k-mesh): 26 s on 4 vCPUs (Intel Xeon)."]}}